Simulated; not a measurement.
{"series": "The ideal strength of hcp crystals in shear on (1 1 -2 2) along [-1 -1 2 3]", "what_changes": "the crystal", "about": "These values are gathered from the members' own records, and the series may have further members that aren't given here. A pair of members is compared in the methods that have both. The methods disagree on it if two put it in opposite orders, each by more than any stated margin, and it's otherwise too close to tell if one is within that margin. Signs are counted likewise. A percentage is null where the mean size is within the margin. Agreement between methods doesn't show that they're right.", "quantities": [{"quantity": "the peak stress, in GPa", "methods_and_checks": ["The ideal strength is the first peak of the true stress against the engineering strain, along a path that keeps the cell's periodicity and the symmetry that the load leaves. It is an upper bound for a crystal with no defects, and real ones usually fail far below it. Each functional followed its own path in VASP 6.6.1 (a patched build). On the cases calculated so far, the main method missed its check against published measurements, most of them taken from abstracts or at second hand: a crystal's lowest limit in shear differed from the stress at an indenter's first pop-in by 38% (1.9 GPa) at the median of 22 crystals, and was the higher in 12, and the order was right in 83% of the pairs whose measurements differ by over 30%."], "members": [{"member": "hcp Co", "note": "The functionals peak at very different strains, so they may not fail in the same way. r²SCAN wrongly puts hcp Co 33 meV an atom above fcc, and in it the basal planes gain about 4 meV an atom by pairing up, even with no load. Where the load's symmetry allows, its path falls into that form, so an early peak of its own is probably the functional's fault.", "PBEsol": 12.7, "r2SCAN": 7.1, "RPBE": 9.62}, {"member": "hcp Ru", "note": "In r²SCAN the path becomes unstable at about 7.6% strain and 16.2 GPa, which is 65% of its highest stress, by a soft phonon at q = (0.5, -0.5, 0). Beyond that the crystal would leave this path. It may fail there, or turn into a less symmetric form that carries more, which wasn't followed.", "r2SCAN": 24.8, "PBEsol": 25.6, "RPBE": 22.1}], "agreement": {"margin": 0.2, "all methods": {"on_each_member's_sign": {"agree": 2, "disagree": 0}, "on_each_pair's_order": {"agree": 1, "disagree": 0}}, "r2SCAN against PBEsol": {"on_each_member's_sign": {"agree": 2, "disagree": 0}, "on_each_pair's_order": {"agree": 1, "disagree": 0}, "mean_difference": -3.2, "mean_absolute_difference_as_percent_of_the_mean_size": 16.7, "mean_absolute_difference_in_changes_between_members_as_percent_of_their_mean_size": 37.2}, "RPBE against PBEsol": {"on_each_member's_sign": {"agree": 2, "disagree": 0}, "on_each_pair's_order": {"agree": 1, "disagree": 0}, "mean_difference": -3.29, "mean_absolute_difference_as_percent_of_the_mean_size": 17.2, "mean_absolute_difference_in_changes_between_members_as_percent_of_their_mean_size": 3.3}}}, {"quantity": "the strain at the peak, in per cent", "methods_and_checks": ["The ideal strength is the first peak of the true stress against the engineering strain, along a path that keeps the cell's periodicity and the symmetry that the load leaves. It is an upper bound for a crystal with no defects, and real ones usually fail far below it. Each functional followed its own path in VASP 6.6.1 (a patched build). On the cases calculated so far, the main method missed its check against published measurements, most of them taken from abstracts or at second hand: a crystal's lowest limit in shear differed from the stress at an indenter's first pop-in by 38% (1.9 GPa) at the median of 22 crystals, and was the higher in 12, and the order was right in 83% of the pairs whose measurements differ by over 30%."], "members": [{"member": "hcp Co", "note": "The functionals peak at very different strains, so they may not fail in the same way. r²SCAN wrongly puts hcp Co 33 meV an atom above fcc, and in it the basal planes gain about 4 meV an atom by pairing up, even with no load. Where the load's symmetry allows, its path falls into that form, so an early peak of its own is probably the functional's fault.", "PBEsol": 14.0, "r2SCAN": 8.8, "RPBE": 12.2}, {"member": "hcp Ru", "note": "In r²SCAN the path becomes unstable at about 7.6% strain and 16.2 GPa, which is 65% of its highest stress, by a soft phonon at q = (0.5, -0.5, 0). Beyond that the crystal would leave this path. It may fail there, or turn into a less symmetric form that carries more, which wasn't followed.", "r2SCAN": 15.1, "PBEsol": 15.2, "RPBE": 15.1}], "agreement": {"margin": 2.0, "all methods": {"on_each_member's_sign": {"agree": 2, "disagree": 0}, "on_each_pair's_order": {"agree": 0, "disagree": 0, "too_close_to_tell": 1}}, "r2SCAN against PBEsol": {"on_each_member's_sign": {"agree": 2, "disagree": 0}, "on_each_pair's_order": {"agree": 0, "disagree": 0, "too_close_to_tell": 1}, "mean_difference": -2.65, "mean_absolute_difference_as_percent_of_the_mean_size": 18.2, "mean_absolute_difference_in_changes_between_members_as_percent_of_their_mean_size": null}, "RPBE against PBEsol": {"on_each_member's_sign": {"agree": 2, "disagree": 0}, "on_each_pair's_order": {"agree": 0, "disagree": 0, "too_close_to_tell": 1}, "mean_difference": -0.95, "mean_absolute_difference_as_percent_of_the_mean_size": 6.5, "mean_absolute_difference_in_changes_between_members_as_percent_of_their_mean_size": null}}}]}